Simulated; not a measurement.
{"material": "Pm-3m Ca₃SnO(110) on Fm-3m MgSe(100)", "family": "junctions of semiconductors and insulators", "design": {"substrate": "MgSe", "film": "Ca3SnO", "fit": 1}, "method": "One abrupt interface between two stoichiometric slabs in vacuum, at 0 K, with the film strained to the substrate. Indices are on the axes of each space group's standard setting. Each crystal was relaxed beforehand in r²SCAN+rVV10 in VASP. The learned potential PET-MAD ranked its faces and endings, and with D3 chose the arrangement, and but for magnetic metals and some other magnets set the film's thinning and inner displacements and each slab's far face, which DFT holds as they are. r²SCAN+rVV10 in our DFT code (PAW, 480 eV, dipole correction) relaxed up to 6 Å on each side of the interface, and the same atoms of each slab alone, for up to three pairs of endings. The values are those of the pair with the highest work of separation less the cost of its two cuts, which is the potential's less what the bare slabs gain in DFT. Band edges are those of the unstrained bulk crystals in HSE06, plus any spin–orbit shift from r²SCAN in VASP, lined up by the atoms' potentials in each slab's middle, and followed to the interface along any field there.", "check_against_measurements": {"summary": "The valence offsets were compared with published measurements on 103 pairs, whatever face was measured, and the conduction offsets on 40, many of them derived from measured gaps. They were 0.91 and 0.93 eV off (root mean square). Half of the valence offsets were within 0.38 eV, but 19 missed by over 1 eV, and the worst by 3.9 eV. Sorted afterwards, those with a face that is said to be made neutral by a partly filled plane, or with a warning of a field, did no better than predicting no change, and those with a gap of over 6 eV were about 1.2 eV off. The work and the dipole are unchecked. About a fifth of the library was added after this comparison: most of its magnets, ordered alloys and semimetals, every crystal of over 24 atoms, and those with Pr, Nd or a noble gas.", "properties": {"valence offset": {"bar": "missed, with a mean error in a change of 0.92 eV, against a bar of 0.35 and 1.76 for predicting no change", "least_change_taken_as_resolved": "0.95 eV"}, "conduction offset": {"bar": "missed, with a mean error in a change of 0.70 eV, against a bar of 0.35 and 1.42 for predicting no change", "least_change_taken_as_resolved": "0.95 eV"}}}, "known_limit": "Our DFT code often warns that a k-mesh, which is shifted off Γ, lacks the crystal's symmetry. For 107 bulk crystals with that warning, the HSE06 gaps were within 0.1 eV of VASP's. Its effect on the slabs is untested.", "warnings": ["Nothing tests how far the two crystals would react in time, or whether this interface could be grown. Other faces, endings or oxygen contents can give very different values."], "caution": "Some of these results are doubtful; see the notes after them.", "substrate": {"formula": "MgSe", "space_group": "Fm-3m", "lattice_lengths_A": [5.451, 5.451, 5.451], "face": "(100)", "cells_in_the_ending": 1, "outer_planes_before_relaxing": "MgSe, MgSe at 2.7 Å", "on_the_relaxed_bare_face": "each element's outermost atom lies at a depth of 0.0 Å for Se and 0.2 Å for Mg", "hse06_gap_eV": 2.54, "r2scan_rvv10_gap_without_spin_orbit_coupling_eV": 2.47, "spin_orbit_coupling_included": true, "bare_ionisation_energy_eV": 5.5, "bare_electron_affinity_eV": 2.96}, "film": {"formula": "Ca3SnO", "space_group": "Pm-3m", "lattice_lengths_A": [4.809, 4.809, 4.809], "face": "(110)", "cells_in_the_ending": 1, "outer_planes_before_relaxing": "Ca, CaSnO at 1.7 Å (the cut goes through a plane of Ca₂, and leaves it partly filled, with Ca)", "on_the_relaxed_bare_face": "each element's outermost atom lies at a depth of 0.0 Å for Ca, 1.4 Å for O and 1.4 Å for Sn", "note": "The lattice lengths are the unstrained crystal's, and the bare levels the strained film's.", "hse06_gap_eV": 0.24, "r2scan_rvv10_gap_without_spin_orbit_coupling_eV": 0.12, "spin_orbit_coupling_included": true, "bare_ionisation_energy_eV": 1.91, "bare_electron_affinity_eV": 1.66}, "fit": "4 cells of Ca₃SnO(110) on 9 of MgSe(100), with [1-1-2] along [011], in 133.7 Å² and 266 atoms; the film is strained by +4.1% and −1.8% in the plane and −0.2% along its normal", "values": {"valence_offset_eV": 3.26, "conduction_offset_eV": 0.97, "work_of_separation_J_per_m2": 0.68, "shortest_distance_across_A": 2.78, "interface_dipole_eV": -0.33, "alignment": "a broken gap (type III), with the lower conduction edge in MgSe and the higher valence edge in Ca₃SnO"}, "standard_errors": {"valence_offset_eV": 0.2, "conduction_offset_eV": 0.2, "interface_dipole_eV": 0.2}, "definitions": {"valence_offset_eV": "The film's valence edge less the substrate's.", "conduction_offset_eV": "The film's conduction edge less the substrate's.", "work_of_separation_J_per_m2": "The energy to part the interface into two relaxed slabs, with the film still strained.", "shortest_distance_across_A": "The shortest distance between an atom of the substrate and one of the film.", "interface_dipole_eV": "How far joining raises the film's levels against the substrate's, from where a common vacuum level puts them.", "standard_errors": "Rough allowances for tied endings, a field in a slab, charge in r²SCAN's bands or a semimetal's gap on the k-mesh. They aren't statistical, and leave out the method's own error."}, "search": ["the learned potential PET-MAD, with D3's dispersion, relaxed 32 placings, and has a work of separation of 0.87 J/m² for this one", "MgSe ends, before relaxing and in one cell of its face, in MgSe, MgSe at 2.7 Å", "Ca₃SnO ends, before relaxing and in one cell of its face, in Ca, CaSnO at 1.7 Å (the cut goes through a plane of Ca₂, and leaves it partly filled, with Ca)"], "other_endings": [], "bonding": "shortest distance across 2.78 Å (Sn–Mg, the film's atom first); contacts within 1.17 times their covalent radii and 0.7 Å of both atoms' shortest: Sn–Mg 2.2 per nm² at 2.78–2.84 Å, Ca–Se 9.0 per nm² at 2.87–3.43 Å, Ca–Mg 6.0 per nm² at 3.37–3.51 Å", "structure": {"cell_A": [[-11.563, 0.0, 0.0], [-3.854, -11.563, 0.0], [0.0, 0.0, 56.0]], "symbols": "Mg Se Mg Se Mg Se Mg Se Mg Se Mg Se Mg Se Mg Se Mg Se Mg Se Mg Se Mg Se Mg Se Mg Se Mg Se Mg Se Mg Se Mg Se Mg Se Mg Se Mg Se Mg Se Mg Se Mg Se Mg Se Mg Se Mg Se Mg Se Mg Se Mg Se Mg Se Mg Se Mg Se Mg Se Mg Se Mg Se Mg Se Mg Se Mg Se Mg Se Mg Se Mg Se Mg Se Mg Se Mg Se Mg Se Mg Se Mg Se Mg Se Mg Se Mg Se Mg Se Mg Se Mg Se Mg Se Mg Se Mg Se Mg Se Mg Se Mg Se Mg Se Mg Se Mg Se Ca Ca Sn O Ca Ca Ca Sn O Ca Ca Ca Sn O Ca Ca Ca Sn O Ca Ca Ca Sn O Ca Ca Ca Sn O Ca Ca Ca Sn O Ca Ca Ca Sn O Ca Ca Ca Sn O Ca Ca Ca Sn O Ca Ca Ca Sn O Ca Ca Ca Sn O Ca Ca Ca Sn O Ca Ca Ca Sn O Ca Ca Ca Sn O Ca Ca Ca Sn O Ca Ca Ca Sn O Ca Ca Ca Sn O Ca Ca Ca Sn O Ca Ca Ca Sn O Ca Ca Ca Sn O Ca Ca Ca Sn O Ca Ca Ca Sn O Ca Ca Ca Sn O Ca Ca Ca Sn O Ca Ca Ca Sn O Ca Ca Ca Sn O Ca Ca Ca Sn O Ca", "substrate_atoms": 126, "positions_from_the_learned_potential_A": [[-11.56, -3.86, 7.15], [-9.63, -5.79, 6.94], [-9.64, -5.78, 9.67], [-11.56, -3.86, 9.78], [-11.56, -3.85, 12.47], [-9.64, -5.78, 12.47], [-9.64, -5.78, 15.19], [-11.56, -3.85, 15.19], [-11.56, -3.85, 17.92], [-9.64, -5.78, 17.92], [-9.62, -5.91, 20.72], [-11.6, -3.89, 20.78], [-11.87, -8.26, 24.78], [-9.41, -6.04, 23.56], [-11.56, -0.0, 7.15], [-9.63, -1.93, 6.94], [-9.64, -1.93, 9.67], [-0.0, -0.0, 9.78], [-11.56, -0.0, 12.47], [-9.64, -1.93, 12.47], [-9.64, -1.93, 15.19], [-11.56, -0.0, 15.19], [-11.56, -0.0, 17.92], [-9.64, -1.93, 17.92], [-9.73, -1.91, 20.51], [-0.03, -0.02, 20.75], [-11.39, -4.56, 23.24], [-10.14, -2.55, 24.32], [-7.7, -3.86, 7.15], [-5.78, -5.79, 6.94], [-5.78, -5.78, 9.67], [-7.71, -3.86, 9.78], [-7.71, -3.85, 12.47], [-5.78, -5.78, 12.47], [-5.78, -5.78, 15.19], [-7.71, -3.85, 15.19], [-7.71, -3.85, 17.92], [-5.78, -5.78, 17.92], [-5.71, -5.62, 20.64], [-7.78, -3.77, 20.8], [-7.32, -7.4, 23.22], [-5.6, -5.35, 23.42], [-7.7, -0.0, 7.15], [-5.78, -1.93, 6.94], [-5.78, -1.93, 9.67], [-7.71, -0.0, 9.78], [-7.71, -0.0, 12.47], [-5.78, -1.93, 12.47], [-5.78, -1.93, 15.19], [-7.71, -0.0, 15.19], [-7.71, -0.0, 17.92], [-5.78, -1.93, 17.92], [-5.77, -2.03, 20.46], [-7.72, -0.07, 20.61], [-7.9, -3.89, 23.49], [-6.39, -1.58, 24.19], [-11.56, -7.71, 7.15], [-9.63, -9.64, 6.94], [-9.64, -9.64, 9.67], [-11.56, -7.71, 9.78], [-11.56, -7.71, 12.47], [-9.64, -9.64, 12.47], [-9.64, -9.64, 15.19], [-11.56, -7.71, 15.19], [-11.56, -7.71, 17.92], [-9.64, -9.64, 17.92], [-9.63, -9.49, 20.59], [-11.62, -7.72, 20.71], [-11.38, -11.16, 23.03], [-9.47, -9.54, 23.39], [-3.85, -3.86, 7.15], [-13.48, -5.79, 6.94], [-13.49, -5.78, 9.67], [-3.86, -3.86, 9.78], [-3.85, -3.85, 12.47], [-13.49, -5.78, 12.47], [-13.49, -5.78, 15.19], [-3.85, -3.85, 15.19], [-3.85, -3.85, 17.92], [-1.93, -5.78, 17.92], [-1.94, -5.79, 20.47], [-3.81, -3.81, 20.65], [-3.54, -7.79, 23.33], [-13.34, -6.05, 24.32], [-3.85, -0.0, 7.15], [-1.92, -1.93, 6.94], [-1.93, -1.93, 9.67], [-3.86, -0.0, 9.78], [-3.85, -0.0, 12.47], [-1.93, -1.93, 12.47], [-1.93, -1.93, 15.19], [-3.85, -0.0, 15.19], [-3.85, -0.0, 17.92], [-1.93, -1.93, 17.92], [-1.96, -1.9, 20.73], [-7.77, -11.54, 20.69], [-4.33, -3.24, 24.65], [-2.29, -1.73, 23.64], [-7.7, -7.71, 7.15], [-5.78, -9.64, 6.94], [-5.78, -9.64, 9.67], [-7.71, -7.71, 9.78], [-7.71, -7.71, 12.47], [-5.78, -9.64, 12.47], [-5.78, -9.64, 15.19], [-7.71, -7.71, 15.19], [-7.71, -7.71, 17.92], [-5.78, -9.64, 17.92], [-5.72, -9.71, 20.47], [-7.54, -7.71, 20.67], [-4.27, -0.18, 23.24], [-5.64, -9.05, 24.39], [-3.85, -7.71, 7.15], [-13.48, -9.64, 6.94], [-13.49, -9.64, 9.67], [-3.86, -7.71, 9.78], [-3.85, -7.71, 12.47], [-13.49, -9.64, 12.47], [-13.49, -9.64, 15.19], [-3.85, -7.71, 15.19], [-3.85, -7.71, 17.92], [-13.49, -9.64, 17.92], [-13.5, -9.68, 20.61], [-3.83, -7.71, 20.79], [-4.37, -11.48, 24.69], [-13.58, -10.03, 23.67], [-1.2, -3.08, 49.06], [-13.47, -6.29, 47.74], [-11.59, -9.22, 47.67], [-11.7, -4.6, 47.71], [-10.59, -6.32, 46.25], [-12.51, -3.41, 45.89], [-11.61, -9.11, 44.34], [-13.48, -6.27, 44.32], [-9.66, -7.69, 44.3], [-12.55, -3.35, 42.66], [-10.62, -6.24, 42.66], [-13.51, -6.24, 40.96], [-11.58, -9.13, 40.96], [-11.58, -4.79, 40.96], [-10.62, -6.24, 39.26], [-12.55, -3.35, 39.26], [-11.58, -9.13, 37.56], [-13.51, -6.24, 37.56], [-9.66, -7.68, 37.56], [-12.55, -3.35, 35.87], [-10.62, -6.24, 35.87], [-13.51, -6.24, 34.17], [-11.58, -9.13, 34.17], [-11.58, -4.79, 34.17], [-10.62, -6.24, 32.47], [-12.55, -3.35, 32.47], [-11.6, -9.11, 30.78], [-13.47, -6.26, 30.83], [-9.66, -7.71, 30.85], [-12.46, -3.4, 29.2], [-10.58, -6.29, 28.89], [-13.44, -6.28, 27.34], [-11.51, -9.19, 27.43], [-11.64, -4.64, 27.48], [-1.13, -3.15, 25.99], [-8.91, -0.19, 49.06], [-9.61, -3.4, 47.74], [-7.73, -6.33, 47.67], [-7.85, -1.71, 47.71], [-6.74, -3.43, 46.25], [-8.65, -0.52, 45.89], [-7.76, -6.21, 44.34], [-9.62, -3.38, 44.32], [-5.81, -4.8, 44.3], [-8.69, -0.46, 42.66], [-6.77, -3.35, 42.66], [-9.66, -3.35, 40.96], [-7.73, -6.24, 40.96], [-7.73, -1.9, 40.96], [-6.77, -3.35, 39.26], [-8.69, -0.46, 39.26], [-7.73, -6.24, 37.56], [-9.66, -3.35, 37.56], [-5.8, -4.79, 37.56], [-8.69, -0.46, 35.87], [-6.77, -3.35, 35.87], [-9.66, -3.35, 34.17], [-7.73, -6.24, 34.17], [-7.73, -1.9, 34.17], [-6.77, -3.35, 32.47], [-8.69, -0.46, 32.47], [-7.75, -6.23, 30.8], [-9.64, -3.35, 30.84], [-5.79, -4.81, 30.85], [-8.66, -0.55, 29.18], [-6.81, -3.45, 28.9], [-9.58, -3.54, 27.16], [-7.7, -6.32, 27.55], [-7.84, -1.81, 27.48], [-8.91, -0.43, 25.96], [-8.91, -8.86, 49.06], [-5.76, -0.51, 47.74], [-3.88, -3.44, 47.67], [-7.85, -10.38, 47.71], [-2.88, -0.54, 46.25], [-8.65, -9.19, 45.89], [-3.9, -3.32, 44.34], [-5.77, -0.49, 44.32], [-1.95, -1.91, 44.3], [-8.69, -9.13, 42.66], [-2.91, -0.46, 42.66], [-5.8, -0.46, 40.96], [-3.87, -3.35, 40.96], [-7.73, -10.57, 40.96], [-2.91, -0.46, 39.26], [-8.69, -9.13, 39.26], [-3.87, -3.35, 37.56], [-5.8, -0.46, 37.56], [-1.95, -1.9, 37.56], [-8.69, -9.13, 35.87], [-2.91, -0.46, 35.87], [-5.8, -0.46, 34.17], [-3.87, -3.35, 34.17], [-7.73, -10.57, 34.17], [-2.91, -0.46, 32.47], [-8.69, -9.13, 32.47], [-3.9, -3.34, 30.76], [-5.78, -0.49, 30.81], [-1.96, -1.92, 30.81], [-8.65, -9.22, 29.22], [-2.95, -0.54, 28.88], [-5.78, -0.64, 27.21], [-3.92, -3.48, 27.45], [-7.8, -10.48, 27.48], [-8.68, -8.93, 26.06], [-5.06, -5.97, 49.06], [-5.76, -9.18, 47.74], [-11.59, -0.54, 47.67], [-4.0, -7.49, 47.71], [-14.44, -9.21, 46.25], [-4.8, -6.3, 45.89], [-11.61, -0.43, 44.34], [-5.77, -9.16, 44.32], [-13.51, -10.58, 44.3], [-4.84, -6.24, 42.66], [-14.47, -9.13, 42.66], [-5.8, -9.13, 40.96], [-11.58, -0.46, 40.96], [-3.87, -7.68, 40.96], [-14.47, -9.13, 39.26], [-4.84, -6.24, 39.26], [-11.58, -0.46, 37.56], [-5.8, -9.13, 37.56], [-13.51, -10.57, 37.56], [-4.84, -6.24, 35.87], [-14.47, -9.13, 35.87], [-5.8, -9.13, 34.17], [-11.58, -0.46, 34.17], [-3.87, -7.68, 34.17], [-14.47, -9.13, 32.47], [-4.84, -6.24, 32.47], [-11.63, -0.41, 30.77], [-5.78, -9.15, 30.87], [-13.5, -10.58, 30.81], [-4.79, -6.32, 29.23], [-14.41, -9.16, 28.9], [-5.7, -9.27, 27.41], [-11.62, -0.48, 27.5], [-3.91, -7.59, 27.54], [-5.02, -6.29, 26.04]], "relaxed_positions_A": [[-11.56, -3.86, 7.15], [-9.63, -5.79, 6.94], [-9.64, -5.78, 9.67], [-11.56, -3.86, 9.78], [-11.56, -3.85, 12.47], [-9.64, -5.78, 12.47], [-9.64, -5.78, 15.19], [-11.56, -3.85, 15.19], [-11.56, -3.85, 17.92], [-9.64, -5.78, 17.92], [-9.61, -5.91, 20.76], [-11.61, -3.89, 20.75], [-12.04, -8.28, 24.9], [-9.44, -6.06, 23.41], [-11.56, -0.0, 7.15], [-9.63, -1.93, 6.94], [-9.64, -1.93, 9.67], [-0.0, -0.0, 9.78], [-11.56, 0.0, 12.47], [-9.64, -1.93, 12.47], [-9.64, -1.93, 15.19], [-11.56, 0.0, 15.19], [-11.56, 0.0, 17.92], [-9.64, -1.93, 17.92], [-9.72, -1.92, 20.58], [-0.02, -0.02, 20.67], [-11.4, -4.55, 23.25], [-10.11, -2.57, 24.26], [-7.7, -3.86, 7.15], [-5.78, -5.79, 6.94], [-5.78, -5.78, 9.67], [-7.71, -3.86, 9.78], [-7.71, -3.85, 12.47], [-5.78, -5.78, 12.47], [-5.78, -5.78, 15.19], [-7.71, -3.85, 15.19], [-7.71, -3.85, 17.92], [-5.78, -5.78, 17.92], [-5.71, -5.63, 20.7], [-7.77, -3.78, 20.74], [-7.33, -7.41, 23.26], [-5.6, -5.36, 23.38], [-7.7, -0.0, 7.15], [-5.78, -1.93, 6.94], [-5.78, -1.93, 9.67], [-7.71, -0.0, 9.78], [-7.71, 0.0, 12.47], [-5.78, -1.93, 12.47], [-5.78, -1.93, 15.19], [-7.71, 0.0, 15.19], [-7.71, 0.0, 17.92], [-5.78, -1.93, 17.92], [-5.78, -2.02, 20.53], [-7.71, -0.06, 20.6], [-7.91, -3.93, 23.52], [-6.38, -1.6, 24.07], [-11.56, -7.71, 7.15], [-9.63, -9.64, 6.94], [-9.64, -9.64, 9.67], [-11.56, -7.71, 9.78], [-11.56, -7.71, 12.47], [-9.64, -9.64, 12.47], [-9.64, -9.64, 15.19], [-11.56, -7.71, 15.19], [-11.56, -7.71, 17.92], [-9.64, -9.64, 17.92], [-9.59, -9.49, 20.64], [-11.6, -7.73, 20.62], [-11.34, -11.09, 23.05], [-9.36, -9.55, 23.34], [-3.85, -3.86, 7.15], [-13.48, -5.79, 6.94], [-13.49, -5.78, 9.67], [-3.86, -3.86, 9.78], [-3.85, -3.85, 12.47], [-13.49, -5.78, 12.47], [-13.49, -5.78, 15.19], [-3.85, -3.85, 15.19], [-3.85, -3.85, 17.92], [-1.93, -5.78, 17.92], [-1.93, -5.8, 20.52], [-3.81, -3.81, 20.59], [-3.56, -7.76, 23.32], [-13.36, -6.04, 24.25], [-3.85, -0.0, 7.15], [-1.92, -1.93, 6.94], [-1.93, -1.93, 9.67], [-3.86, -0.0, 9.78], [-3.85, 0.0, 12.47], [-1.93, -1.93, 12.47], [-1.93, -1.93, 15.19], [-3.85, 0.0, 15.19], [-3.85, 0.0, 17.92], [-1.93, -1.93, 17.92], [-1.95, -1.91, 20.85], [-7.75, -11.55, 20.65], [-4.34, -3.2, 24.73], [-2.27, -1.75, 23.59], [-7.7, -7.71, 7.15], [-5.78, -9.64, 6.94], [-5.78, -9.64, 9.67], [-7.71, -7.71, 9.78], [-7.71, -7.71, 12.47], [-5.78, -9.64, 12.47], [-5.78, -9.64, 15.19], [-7.71, -7.71, 15.19], [-7.71, -7.71, 17.92], [-5.78, -9.64, 17.92], [-5.72, -9.7, 20.54], [-7.52, -7.71, 20.64], [-4.24, -0.2, 23.24], [-5.62, -9.06, 24.31], [-3.85, -7.71, 7.15], [-13.48, -9.64, 6.94], [-13.49, -9.64, 9.67], [-3.86, -7.71, 9.78], [-3.85, -7.71, 12.47], [-13.49, -9.64, 12.47], [-13.49, -9.64, 15.19], [-3.85, -7.71, 15.19], [-3.85, -7.71, 17.92], [-13.49, -9.64, 17.92], [-13.49, -9.69, 20.71], [-3.82, -7.71, 20.75], [-4.43, -11.46, 24.78], [-13.58, -10.01, 23.56], [-1.23, -3.07, 49.06], [-13.49, -6.28, 47.74], [-11.61, -9.21, 47.67], [-11.73, -4.59, 47.71], [-10.62, -6.31, 46.25], [-12.53, -3.4, 45.89], [-11.64, -9.1, 44.33], [-13.5, -6.26, 44.32], [-9.69, -7.69, 44.3], [-12.57, -3.34, 42.65], [-10.65, -6.23, 42.65], [-13.54, -6.23, 40.96], [-11.61, -9.12, 40.96], [-11.61, -4.78, 40.96], [-10.65, -6.23, 39.26], [-12.57, -3.34, 39.26], [-11.61, -9.12, 37.56], [-13.54, -6.23, 37.56], [-9.68, -7.68, 37.56], [-12.57, -3.34, 35.86], [-10.65, -6.23, 35.86], [-13.54, -6.23, 34.17], [-11.61, -9.12, 34.17], [-11.61, -4.78, 34.17], [-10.65, -6.23, 32.47], [-12.57, -3.34, 32.47], [-11.63, -9.11, 30.8], [-13.5, -6.24, 30.78], [-9.69, -7.7, 30.82], [-12.48, -3.38, 29.21], [-10.61, -6.29, 28.92], [-13.5, -6.23, 27.38], [-11.56, -9.26, 27.45], [-11.68, -4.62, 27.47], [-1.12, -3.13, 26.02], [-8.94, -0.18, 49.06], [-9.64, -3.39, 47.74], [-7.76, -6.32, 47.67], [-7.88, -1.7, 47.71], [-6.76, -3.42, 46.25], [-8.68, -0.51, 45.89], [-7.78, -6.21, 44.33], [-9.65, -3.37, 44.32], [-5.83, -4.79, 44.3], [-8.72, -0.45, 42.65], [-6.79, -3.34, 42.65], [-9.68, -3.34, 40.96], [-7.76, -6.23, 40.96], [-7.76, -1.89, 40.96], [-6.79, -3.34, 39.26], [-8.72, -0.45, 39.26], [-7.76, -6.23, 37.56], [-9.68, -3.34, 37.56], [-5.83, -4.78, 37.56], [-8.72, -0.45, 35.86], [-6.79, -3.34, 35.86], [-9.68, -3.34, 34.17], [-7.76, -6.23, 34.17], [-7.76, -1.89, 34.17], [-6.79, -3.34, 32.47], [-8.72, -0.45, 32.47], [-7.78, -6.22, 30.8], [-9.66, -3.35, 30.79], [-5.82, -4.79, 30.82], [-8.7, -0.56, 29.19], [-6.81, -3.44, 28.92], [-9.58, -3.55, 27.22], [-7.73, -6.34, 27.53], [-7.86, -1.79, 27.48], [-8.92, -0.45, 25.97], [-8.94, -8.85, 49.06], [-5.78, -0.5, 47.74], [-3.9, -3.43, 47.67], [-7.88, -10.37, 47.71], [-2.91, -0.53, 46.25], [-8.68, -9.18, 45.89], [-3.93, -3.32, 44.33], [-5.79, -0.48, 44.32], [-1.98, -1.9, 44.3], [-8.72, -9.12, 42.65], [-2.94, -0.45, 42.65], [-5.83, -0.45, 40.96], [-3.9, -3.34, 40.96], [-7.76, -10.57, 40.96], [-2.94, -0.45, 39.26], [-8.72, -9.12, 39.26], [-3.9, -3.34, 37.56], [-5.83, -0.45, 37.56], [-1.97, -1.89, 37.56], [-8.72, -9.12, 35.86], [-2.94, -0.45, 35.86], [-5.83, -0.45, 34.17], [-3.9, -3.34, 34.17], [-7.76, -10.57, 34.17], [-2.94, -0.45, 32.47], [-8.72, -9.12, 32.47], [-3.92, -3.33, 30.78], [-5.81, -0.47, 30.77], [-1.98, -1.9, 30.79], [-8.66, -9.2, 29.23], [-2.95, -0.51, 28.91], [-5.8, -0.61, 27.3], [-3.9, -3.48, 27.47], [-7.84, -10.46, 27.47], [-8.77, -8.92, 26.08], [-5.08, -5.96, 49.06], [-5.78, -9.17, 47.74], [-11.61, -0.54, 47.67], [-4.02, -7.48, 47.71], [-14.47, -9.2, 46.25], [-4.82, -6.29, 45.89], [-11.64, -0.42, 44.33], [-5.79, -9.15, 44.32], [-13.54, -10.58, 44.3], [-4.86, -6.23, 42.65], [-14.5, -9.12, 42.65], [-5.83, -9.12, 40.96], [-11.61, -0.45, 40.96], [-3.9, -7.68, 40.96], [-14.5, -9.12, 39.26], [-4.86, -6.23, 39.26], [-11.61, -0.45, 37.56], [-5.83, -9.12, 37.56], [-13.54, -10.57, 37.56], [-4.86, -6.23, 35.86], [-14.5, -9.12, 35.86], [-5.83, -9.12, 34.17], [-11.61, -0.45, 34.17], [-3.9, -7.68, 34.17], [-14.5, -9.12, 32.47], [-4.86, -6.23, 32.47], [-11.65, -0.39, 30.79], [-5.8, -9.15, 30.82], [-13.53, -10.57, 30.79], [-4.83, -6.32, 29.24], [-14.45, -9.15, 28.92], [-5.75, -9.23, 27.43], [-11.62, -0.48, 27.51], [-3.95, -7.56, 27.53], [-5.08, -6.26, 26.06]], "largest_force_eV_per_A": 0.033}, "notes_on_the_results": {"warnings": ["The slab of MgSe carries a field, by which its levels are put 0.26 eV lower at the interface than in its middle. The values are less sure for that.", "Ca₃SnO's bare levels, and so the dipole, are those of its partly filled plane, and may be far from a real surface's. So may the line-up, where the crystals hardly bond.", "r²SCAN all but closes Ca₃SnO's gap, so its edges are less sure.", "In r²SCAN's narrower gaps the two crystals' bands overlap, so charge that passes between them may make the offsets too small.", "The joined cell has rearranged, moving an atom of Mg in MgSe by 1.7 Å, and another search could end elsewhere."]}, "run_times": ["structure search with the learned potential PET-MAD and D3 (266 atoms): 341 s on 16 vCPUs (Intel Xeon).", "r²SCAN+rVV10 potentials and edges of a bulk crystal in our DFT code, 2 runs (2 to 5 atoms): 4 to 5 s each on 16 vCPUs (AMD EPYC).", "HSE06 band edges of a bulk crystal in our DFT code, 2 runs (2 to 5 atoms): 6 to 8 s each on 16 vCPUs (AMD EPYC).", "r²SCAN+rVV10 relaxation of a slab in our DFT code, 3 runs (126 to 266 atoms): 185 to 1,447 s each on 16 vCPUs (AMD EPYC, Intel Xeon).", "r²SCAN+rVV10 single point of a slab in our DFT code, 3 runs (126 to 266 atoms): 83 to 634 s each on 16 vCPUs (Intel Xeon)."]}